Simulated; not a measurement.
{"formula": "Y15HfO24", "space_group": "C2", "property": "band gap", "method": {"name": "HSE06, without phonons or spin–orbit coupling", "program": "dft", "known_error": "In our tests HSE06 and r²SCAN disagreed on which magnets are half-metals, as on Co₂MnSi and Co₂FeSi, and we have no test of one spin's gap against measurement."}, "notes": ["HSE06 exaggerates a metal's splitting of the spins, and can make a half-metal of one that really has no such gap, or no moments.", "The calculation keeps the crystal's symmetry, so it could miss a gap that needs orbitals or charges to order, or atoms to pair.", "The remaining notes are on the crystal's structure and ground state.", "Without a U, r²SCAN can turn an insulating oxide or halide with moments into a metal.", "r²SCAN can give a metal moments that are too large, or that the real one lacks, and can choose the wrong order."], "caution": "The crystal's structure or ground state is in some doubt; see the notes after the results.", "values": {"band_gap_eV": 0.0, "gap_of_one_spin_eV": 5.63}, "structure": {"cell": {"a": 14.941, "b": 10.574, "c": 10.577, "beta": 134.9}, "sites": [["Y", "2a", 0, 0.0028, 0], ["Y", "2a", 0, 0.5, 0], ["Y", "2b", 0, 0.5612, 0.5], ["Y", "4c", -0.0055, 0.2769, 0.2407], ["Y", "4c", 0.0016, 0.7821, 0.7501], ["Y", "4c", 0.2187, 0.0311, 0.4709], ["Y", "4c", 0.221, 0.5325, 0.9678], ["Y", "4c", 0.252, 0.7785, 0.7232], ["Y", "4c", 0.2497, 0.7807, 0.2205], ["Hf", "2b", 0, 0.0635, 0.5], ["O", "4c", 0.0911, 0.9183, 0.4909], ["O", "4c", 0.1019, 0.15, 0.2154], ["O", "4c", 0.1011, 0.4086, 0.7104], ["O", "4c", 0.0999, 0.6527, 0.9899], ["O", "4c", 0.1236, 0.1286, 0.7609], ["O", "4c", 0.1305, 0.6417, 0.4778], ["O", "4c", 0.129, 0.9186, 0.979], ["O", "4c", 0.1297, 0.4194, 0.2799], ["O", "4c", 0.1314, 0.1767, 0.5167], ["O", "4c", 0.1425, 0.3838, 0.0208], ["O", "4c", 0.1363, 0.6821, 0.7555], ["O", "4c", 0.1437, 0.8784, 0.268]], "relaxed_in": "r²SCAN", "starting_structure": "a guess, made by putting other elements into another crystal's structure, and relaxing or resizing it with learned potentials"}, "ground_state": {"method": "r²SCAN", "program": "dft", "energy_above_hull_meV_per_atom": 27, "band_gap_eV": 0.0, "band_gap_with_spin_orbit_eV": 0.0, "magnetic_order": "ferromagnetic", "kind_of_order_is_decided_in_this_method": false}, "notes_on_the_results": {"notes": ["The valence and conduction bands overlap, by at least 0.05 eV.", "It is a half-metal in HSE06: the minority spin has a gap of 5.63 eV, with the Fermi level about 5.4 eV above the gap's lower edge.", "In r²SCAN it is a half-metal too.", "The remaining notes are on the crystal's structure and ground state.", "The magnetic order is undecided, since no order with opposed spins was tried."]}, "run_times": {"this_property": ["HSE06 single point with band energies (40 atoms, 3×3×3 k-mesh, bands at 5 k-points, spin-polarised): 3.0 min on 32 vCPUs (AMD EPYC)."]}}